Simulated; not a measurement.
{"series": "Co clusters on α-cristobalite SiO₂(101) with 2.4 OSiMe₃ and 2.4 OH per nm²", "what_changes": "the number of atoms", "about": "These values are gathered from the members' own records, and the series may have further members that aren't given here. A pair of members is compared in the methods that have both. The methods disagree on it if two put it in opposite orders, each by more than any stated margin, and it's otherwise too close to tell if one is within that margin. Signs are counted likewise. A percentage is null where the mean size is within the margin. Agreement between methods doesn't show that they're right.", "quantities": [{"quantity": "heaped less flat, for the whole cluster (positive if flat is lower), in eV", "methods_and_checks": ["Slab DFT in our DFT code, on the lowest flat and heaped clusters that a search with learned potentials and DFT found. Each semilocal method relaxed those, and any hybrid's or VASP's values are single points. A positive binding is a gain. One that breaks or much stretches a bond of the slab counts as reacted, and is used only where no other was found, or where most clusters react. A cluster is heaped if an atom sits on top of others, or stands over 1.2 Å above one and clearly further from the slab, so an upright one counts. Any other is called flat, and can be tilted, puckered or even three-dimensional. Either may be a saddle. This method missed our own marks against measurements. In r²SCAN+rVV10, dimers' binding on metals had a median error of 47% (0.09 eV; always guessing the measured median gives 34%), too strong in 6 of 14, with the right sign in 10 of 11 changes over 0.1 eV. Lone atoms' binding, nearly all on metals, had a median error of 26% (0.53 eV; always guessing the measured median gives 15%), too strong in 21 of 26, with the right sign in 48 of 62 changes over 0.1 eV. Whether the flat cluster of six is the lower gave the observed wetting in 50 of 59 pairs, and wrongly said 'wets' in 9 and 'does not wet' in 0, while guessing that metals alone are wetted gets 50. No nitride, silica or passivated face was among these. The search can miss a form's lowest cluster, and the slab, its mesh or a sheet's cell can be too small. A search of twice the effort from another seed, on 25 random pairs whose surface mostly stays intact, ended over 0.1 eV lower for 8 of 129 structures and as much higher for 1 (by at most 1.2 eV, or 11% of that one's binding against free atoms). It found 6 forms that the first hadn't, and missed 3. With a denser mesh (and a metal one layer thicker) or a wider sheet, the binding per atom of 12 clusters of four against free atoms moved by at most 0.09 eV (2%). Heaped less flat moved by at most 0.11 eV (10% of its mean size), but for one case whose new search missed the lowest heap, by 2.0 eV."], "members": [{"member": "2 atoms", "note": "A reacted structure lies 0.6 eV lower in r²SCAN+rVV10. Its own record lists doubts.", "r²SCAN+rVV10": 0.16, "PBEsol": 0.02, "rev-vdW-DF2": 0.01, "HSE06+D3(BJ)": 0.07}, {"member": "3 atoms", "note": "Its flat form's atoms differ in height by 1.0 Å, so that form isn't a level layer. A reacted structure lies 2.2 eV lower in r²SCAN+rVV10. Its own record lists doubts.", "r²SCAN+rVV10": 0.01, "PBEsol": -0.04, "rev-vdW-DF2": 0.13}, {"member": "4 atoms", "note": "Its flat form's atoms differ in height by 1.2 Å, so that form isn't a level layer. Its heaped form reaches 1.1 Å deeper than the flat one, into the surface or a hollow of it, and so isn't a mound on top. A reacted structure lies 2.2 eV lower in r²SCAN+rVV10. In rev-vdW-DF2 a structure is from another search. Its own record lists doubts.", "r²SCAN+rVV10": -0.77, "PBEsol": -1.23, "rev-vdW-DF2": -0.72, "HSE06+D3(BJ)": -0.33}, {"member": "5 atoms", "note": "Its flat form's atoms differ in height by 1.1 Å, so that form isn't a level layer. A reacted structure lies 1.9 eV lower in r²SCAN+rVV10. In rev-vdW-DF2 a structure is from another search. Its own record lists doubts.", "r²SCAN+rVV10": -1.44, "PBEsol": -1.27, "rev-vdW-DF2": -1.17}], "agreement": {"margin": 0.05, "all methods": {"on_each_member's_sign": {"agree": 2, "disagree": 0, "too_close_to_tell": 2}, "on_each_pair's_order": {"agree": 4, "disagree": 1, "too_close_to_tell": 1}}, "PBEsol against r²SCAN+rVV10": {"on_each_member's_sign": {"agree": 2, "disagree": 0, "too_close_to_tell": 2}, "on_each_pair's_order": {"agree": 5, "disagree": 0, "too_close_to_tell": 1}, "mean_difference": -0.12, "mean_absolute_difference_as_percent_of_the_mean_size": 34.5, "mean_absolute_difference_in_changes_between_members_as_percent_of_their_mean_size": 35.5}, "rev-vdW-DF2 against r²SCAN+rVV10": {"on_each_member's_sign": {"agree": 2, "disagree": 0, "too_close_to_tell": 2}, "on_each_pair's_order": {"agree": 5, "disagree": 1}, "mean_difference": 0.0725, "mean_absolute_difference_as_percent_of_the_mean_size": 24.8, "mean_absolute_difference_in_changes_between_members_as_percent_of_their_mean_size": 23.8}, "HSE06+D3(BJ) against r²SCAN+rVV10": {"on_each_member's_sign": {"agree": 2, "disagree": 0}, "on_each_pair's_order": {"agree": 1, "disagree": 0}, "mean_difference": 0.175, "mean_absolute_difference_as_percent_of_the_mean_size": 57.0, "mean_absolute_difference_in_changes_between_members_as_percent_of_their_mean_size": 57.0}}}, {"quantity": "binding of the last atom, against a lone adatom, in eV", "methods_and_checks": ["Slab DFT in our DFT code, on the lowest flat and heaped clusters that a search with learned potentials and DFT found. Each semilocal method relaxed those, and any hybrid's or VASP's values are single points. A positive binding is a gain. One that breaks or much stretches a bond of the slab counts as reacted, and is used only where no other was found, or where most clusters react. A cluster is heaped if an atom sits on top of others, or stands over 1.2 Å above one and clearly further from the slab, so an upright one counts. Any other is called flat, and can be tilted, puckered or even three-dimensional. Either may be a saddle. This method missed our own marks against measurements. In r²SCAN+rVV10, dimers' binding on metals had a median error of 47% (0.09 eV; always guessing the measured median gives 34%), too strong in 6 of 14, with the right sign in 10 of 11 changes over 0.1 eV. Lone atoms' binding, nearly all on metals, had a median error of 26% (0.53 eV; always guessing the measured median gives 15%), too strong in 21 of 26, with the right sign in 48 of 62 changes over 0.1 eV. Whether the flat cluster of six is the lower gave the observed wetting in 50 of 59 pairs, and wrongly said 'wets' in 9 and 'does not wet' in 0, while guessing that metals alone are wetted gets 50. No nitride, silica or passivated face was among these. The search can miss a form's lowest cluster, and the slab, its mesh or a sheet's cell can be too small. A search of twice the effort from another seed, on 25 random pairs whose surface mostly stays intact, ended over 0.1 eV lower for 8 of 129 structures and as much higher for 1 (by at most 1.2 eV, or 11% of that one's binding against free atoms). It found 6 forms that the first hadn't, and missed 3. With a denser mesh (and a metal one layer thicker) or a wider sheet, the binding per atom of 12 clusters of four against free atoms moved by at most 0.09 eV (2%). Heaped less flat moved by at most 0.11 eV (10% of its mean size), but for one case whose new search missed the lowest heap, by 2.0 eV."], "members": [{"member": "2 atoms", "note": "A reacted structure lies 0.6 eV lower in r²SCAN+rVV10. Its own record lists doubts.", "r²SCAN+rVV10": 1.88, "PBEsol": 2.96, "rev-vdW-DF2": 2.51, "HSE06+D3(BJ)": 1.27}, {"member": "3 atoms", "note": "Its flat form's atoms differ in height by 1.0 Å, so that form isn't a level layer. A reacted structure lies 2.2 eV lower in r²SCAN+rVV10. Its own record lists doubts.", "r²SCAN+rVV10": 1.82, "PBEsol": 3.45, "rev-vdW-DF2": 2.69}, {"member": "4 atoms", "note": "Its flat form's atoms differ in height by 1.2 Å, so that form isn't a level layer. Its heaped form reaches 1.1 Å deeper than the flat one, into the surface or a hollow of it, and so isn't a mound on top. A reacted structure lies 2.2 eV lower in r²SCAN+rVV10. In rev-vdW-DF2 a structure is from another search. Its own record lists doubts.", "r²SCAN+rVV10": 2.44, "PBEsol": 3.39, "rev-vdW-DF2": 2.69}, {"member": "5 atoms", "note": "Its flat form's atoms differ in height by 1.1 Å, so that form isn't a level layer. A reacted structure lies 1.9 eV lower in r²SCAN+rVV10. In rev-vdW-DF2 a structure is from another search. Its own record lists doubts.", "r²SCAN+rVV10": 2.23, "PBEsol": 2.72, "rev-vdW-DF2": 2.71}, {"member": "6 atoms", "note": "In r²SCAN+rVV10 the lone adatom has sunk into the surface, while 3 of the 6 atoms of the cluster that the energies use lie over 1.5 Å higher. So its bindings against lone adatoms include the cost of bringing those up, and don't say how atoms bind when they meet on top of the surface. Its flat form's atoms differ in height by 1.1 Å, so that form isn't a level layer. A reacted structure lies 2.0 eV lower in r²SCAN+rVV10. Its own record lists doubts.", "r²SCAN+rVV10": 2.56, "PBEsol": 3.78, "rev-vdW-DF2": 3.49}], "agreement": {"margin": 0.05, "all methods": {"on_each_member's_sign": {"agree": 5, "disagree": 0}, "on_each_pair's_order": {"agree": 5, "disagree": 4, "too_close_to_tell": 1}}, "PBEsol against r²SCAN+rVV10": {"on_each_member's_sign": {"agree": 5, "disagree": 0}, "on_each_pair's_order": {"agree": 6, "disagree": 4}, "mean_difference": 1.07, "mean_absolute_difference_as_percent_of_the_mean_size": 49.1, "mean_absolute_difference_in_changes_between_members_as_percent_of_their_mean_size": 125.0}, "rev-vdW-DF2 against r²SCAN+rVV10": {"on_each_member's_sign": {"agree": 5, "disagree": 0}, "on_each_pair's_order": {"agree": 6, "disagree": 1, "too_close_to_tell": 3}, "mean_difference": 0.632, "mean_absolute_difference_as_percent_of_the_mean_size": 28.9, "mean_absolute_difference_in_changes_between_members_as_percent_of_their_mean_size": 85.8}}}, {"quantity": "energy per atom over the bulk metal, in eV", "methods_and_checks": ["Slab DFT in our DFT code, on the lowest flat and heaped clusters that a search with learned potentials and DFT found. Each semilocal method relaxed those, and any hybrid's or VASP's values are single points. A positive binding is a gain. One that breaks or much stretches a bond of the slab counts as reacted, and is used only where no other was found, or where most clusters react. A cluster is heaped if an atom sits on top of others, or stands over 1.2 Å above one and clearly further from the slab, so an upright one counts. Any other is called flat, and can be tilted, puckered or even three-dimensional. Either may be a saddle. This method missed our own marks against measurements. In r²SCAN+rVV10, dimers' binding on metals had a median error of 47% (0.09 eV; always guessing the measured median gives 34%), too strong in 6 of 14, with the right sign in 10 of 11 changes over 0.1 eV. Lone atoms' binding, nearly all on metals, had a median error of 26% (0.53 eV; always guessing the measured median gives 15%), too strong in 21 of 26, with the right sign in 48 of 62 changes over 0.1 eV. Whether the flat cluster of six is the lower gave the observed wetting in 50 of 59 pairs, and wrongly said 'wets' in 9 and 'does not wet' in 0, while guessing that metals alone are wetted gets 50. No nitride, silica or passivated face was among these. The search can miss a form's lowest cluster, and the slab, its mesh or a sheet's cell can be too small. A search of twice the effort from another seed, on 25 random pairs whose surface mostly stays intact, ended over 0.1 eV lower for 8 of 129 structures and as much higher for 1 (by at most 1.2 eV, or 11% of that one's binding against free atoms). It found 6 forms that the first hadn't, and missed 3. With a denser mesh (and a metal one layer thicker) or a wider sheet, the binding per atom of 12 clusters of four against free atoms moved by at most 0.09 eV (2%). Heaped less flat moved by at most 0.11 eV (10% of its mean size), but for one case whose new search missed the lowest heap, by 2.0 eV."], "members": [{"member": "2 atoms", "note": "A reacted structure lies 0.6 eV lower in r²SCAN+rVV10. Its own record lists doubts.", "r²SCAN+rVV10": 3.15, "PBEsol": 3.64, "rev-vdW-DF2": 3.33}, {"member": "3 atoms", "note": "Its flat form's atoms differ in height by 1.0 Å, so that form isn't a level layer. A reacted structure lies 2.2 eV lower in r²SCAN+rVV10. Its own record lists doubts.", "r²SCAN+rVV10": 2.86, "PBEsol": 2.99, "rev-vdW-DF2": 2.86}, {"member": "4 atoms", "note": "Its flat form's atoms differ in height by 1.2 Å, so that form isn't a level layer. Its heaped form reaches 1.1 Å deeper than the flat one, into the surface or a hollow of it, and so isn't a mound on top. A reacted structure lies 2.2 eV lower in r²SCAN+rVV10. In rev-vdW-DF2 a structure is from another search. Its own record lists doubts.", "r²SCAN+rVV10": 2.56, "PBEsol": 2.67, "rev-vdW-DF2": 2.62}, {"member": "5 atoms", "note": "Its flat form's atoms differ in height by 1.1 Å, so that form isn't a level layer. A reacted structure lies 1.9 eV lower in r²SCAN+rVV10. In rev-vdW-DF2 a structure is from another search. Its own record lists doubts.", "r²SCAN+rVV10": 2.42, "PBEsol": 2.62, "rev-vdW-DF2": 2.47}, {"member": "6 atoms", "note": "Its flat form's atoms differ in height by 1.1 Å, so that form isn't a level layer. A reacted structure lies 2.0 eV lower in r²SCAN+rVV10. Its own record lists doubts.", "r²SCAN+rVV10": 2.27, "PBEsol": 2.41, "rev-vdW-DF2": 2.24}], "agreement": {"margin": 0.04, "all methods": {"on_each_member's_sign": {"agree": 5, "disagree": 0}, "on_each_pair's_order": {"agree": 10, "disagree": 0}}, "PBEsol against r²SCAN+rVV10": {"on_each_member's_sign": {"agree": 5, "disagree": 0}, "on_each_pair's_order": {"agree": 10, "disagree": 0}, "mean_difference": 0.214, "mean_absolute_difference_as_percent_of_the_mean_size": 8.1, "mean_absolute_difference_in_changes_between_members_as_percent_of_their_mean_size": 37.7}, "rev-vdW-DF2 against r²SCAN+rVV10": {"on_each_member's_sign": {"agree": 5, "disagree": 0}, "on_each_pair's_order": {"agree": 10, "disagree": 0}, "mean_difference": 0.052, "mean_absolute_difference_as_percent_of_the_mean_size": 2.4, "mean_absolute_difference_in_changes_between_members_as_percent_of_their_mean_size": 21.8}}}]}